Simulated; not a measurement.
{"film": "amorphous In–Ga oxide (In:Ga = 1:1)", "defect": "an oxygen vacancy", "series": "Oxygen vacancies in amorphous In–Ga oxide (In:Ga = 1:1), from site to site", "method": "Plane-wave PAW DFT in our DFT code, at the one k-point (¼, ¼, ¼) and at the film's own fixed lattice. r²SCAN found the structures, with the middle of a smooth cutoff at 330 eV in the searches and then at 540 eV. HSE06, DD-PBE0 and HISS are single points at those structures, at 510 eV. DD-PBE0 has 1/ε∞ = 0.275 of exact exchange, by the film's calculated ε∞, and HISS is a double range-separated hybrid. An even number of electrons was relaxed without spin, and then tested for a lower magnetic state in r²SCAN, but in the hybrids only at saddles with a narrow gap. \"HSE06, relaxed\" is no single point, but has each structure converged again in HSE06. At each charge DFT relaxed starting structures about the site, and for a full shell that stayed there a learned potential proposed more. The lowest form at the site was taken, which needn't be the lowest in the cell. Where hops were searched, it then settled, step by step, into any lower minimum that it reaches with its electrons kept, either over less than 0.2 eV or, if that minimum is no hop away, by a way no higher than its lowest hop. Values are for the settled form unless they say otherwise. A vacancy lies at that O site of the perfect film which is left over when all O are matched to those by the least movement, so it can move while trapped electrons stay on some of the same metals. An ionised one often settles at another site, and its main level then includes that move. Annealing, which wasn't done, would let an ionised one find lower sites and the glass close up further about it, and so raise its levels. A hop moves an O or H by over 1.5 Å to another site, or changes what an H is bonded to. It keeps any trapped electrons at every minimum and saddle on its way, and in r²SCAN has a barrier back of at least 0.15 eV. Its barrier is r²SCAN's highest saddle over the start, with no zero-point energy or correction for images. Where it has several, those within 0.1 eV of that one were tested too, and some lower ones, as where its prefactor is large. Its rate adds the waiting time over any of them that lengthens the wait by a quarter or more in some method. An untested one may still be the slowest. A rate is along that one way, and counts no time in any minimum but the start. A hop's end may fall further. A single hop may be undone, so these aren't the activation energies of diffusion. Climbing-image nudged elastic bands (NEBs) ran towards the likeliest neighbouring minima. A saddle was sought at each hump, and any that converged was relaxed down both sides, until saddles, or NEBs with no hump, joined the two ends, or a few rounds had run. The lowest hops found are given, with each sort of end in turn. Rates are from harmonic transition-state theory with quantum modes and no thermal expansion, times Skodje and Truhlar's tunnelling factor for a parabolic barrier. A prefactor is one saddle's rate divided by exp(−barrier/kT), so it includes the zero-point energy, which the barrier leaves out. Every method's rate has r²SCAN's prefactor, in which any other mode within 15 cm⁻¹ of zero counts as 15. The modes are the whole cell's, at the lower cutoff. Structures and charges are r²SCAN's. In, Ga and Zn count as bonded to O within 2.65, 2.35 and 2.5 Å, and to H within 2.45, 2.2 and 2.25. A bond to O is broken or made if it passes that by 0.15 Å on both sides. Coordinates are in Å from the O, the vacant site, the H or the middle of two H.", "film's_making": "The film is modelled by 8 cubic, periodic and stoichiometric cells of 180 atoms, with no surface and no hydrogen of their own. A learned potential cooled each from a melt, at 10 K/ps from 1,900 to 700 K, at no pressure. r²SCAN relaxed the cells to zero pressure, though a cube keeps a shear stress of about 1 GPa, and aged them: it put a vacancy (neutral, and +2) or a proton at each O, or a hydride beside each metal atom, relaxed, undid that and relaxed again, and kept any form that was over 0.04 eV lower with no O–O or metal–metal bond. A wider search can still find lower ones. A sputtered or ALD film isn't made so, and its structure may differ.", "known_errors": "At 34 sites r²SCAN's search was repeated with twice the effort and another seed. Of their 50 lowest barriers, 37 stayed within 0.05 eV. The rest moved by a median of 24%, and three several-fold, mostly as the defect began in another form. At the full cutoff and with opposite finite differences, 12 hops' r²SCAN prefactors moved by 0.08 of a decade (root mean square; 20%), but the harmonic approximation itself wasn't tested. Converged again in cells eight times as large, in r²SCAN at the lower cutoff, 61 barriers moved by 0.10 eV (root mean square; 12% of their mean), and most where the defect rearranges the film widely. Nine more had saddles whose filled level lay over r²SCAN's conduction edge or within 0.3 eV of it, and at least four of those ionised. Even with their electrons kept at the defect, the nine fell by 25% on average (17% in HSE06 at those structures), and two by over 75%. At the same structures, 31 r²SCAN barriers differed in VASP by 0.05 eV (root mean square; 6%). Against the RPA at the same structures, 36 barriers of defects with H were on average 12% lower in r²SCAN, and 7 to 8% in HSE06 and DD-PBE0, while HISS's scattered by 12%. For 24 of bare vacancies, the root mean square difference was 5% in HSE06 and DD-PBE0, 10% in r²SCAN and 14% in HISS. ", "lab_check": "We found no measured barrier or rate that is known to be this defect's, so these values are unchecked. Models of films' anneals and transistors' drift that were built on like calculations have missed their tests against measurements.", "cell": {"atoms": "In36 Ga36 O108", "side_Å": 13.21, "film's_density_g/cm³": 6.02}, "site": "cell 5, site 99 (Ga3), an O that was chosen at random, apart from its cell's others", "charges": [{"charge": "+2", "start": {"vacant_O_site_in_the_perfect_film,_which_isn't_the_chosen_one": {"its_metals_(and_how_many_O_each_has)": "Ga at 1.82 Å (4 O), Ga at 1.86 Å (4 O), In at 2.15 Å (6 O)", "Bader_charge_e": -1.32, "electron's_potential_energy_over_the_mean_at_O_eV": 0.16}}, "search": "30 relaxations at neighbouring places, 74 NEBs and 80 saddles", "hops": [{"hop": "the vacancy moves", "saddles_on_the_way": 2, "at_the_highest": "a rearrangement on the way", "film's_change": {"furthest_move": "O by 1.62 Å", "move_over_0.5_Å": "3 O", "bonds_broken": "3 In–O and 1 Ga–O", "bonds_made": "2 In–O"}, "saddle": {"its_unstable_mode_moves_most": "O", "moving_O's_metals": "Ga at 1.81 Å (4 O), In at 2.18 Å (5 O)", "atoms_within_3.5_Å_of_the_moving_O_xyz": "O 0.00 0.00 0.00; Ga -1.52 0.79 -0.58; In 0.93 -1.75 0.92; O 2.21 -1.42 -0.70; In 1.27 1.34 2.17; In 0.77 -1.46 -2.35; O 1.10 -0.69 2.67; O -2.02 2.13 0.57; O -2.83 -0.60 -0.77; O 1.69 0.32 -2.68; O -1.46 1.86 -2.14; In 2.91 0.83 -1.09; O 1.69 2.68 -0.71; O -0.64 -3.03 1.11; O 3.02 0.92 0.97", "imaginary_wavenumber_cm⁻¹": 143}, "end": {"metals_about_the_emptied_site": "In2Ga"}, "end_over_the_start_eV": {"r²SCAN": 0.37, "HSE06": 0.37, "DD-PBE0": 0.36, "HISS": 0.31, "HSE06, relaxed": 0.38}, "barrier_eV": {"r²SCAN": 0.61, "HSE06": 0.63, "DD-PBE0": 0.62, "HISS": 0.56, "HSE06, relaxed": 0.64}, "barrier's_range_across_methods": {"eV": 0.08, "percent_of_their_mean": 12}, "repeats": [{"method": "Exact exchange with RPA correlation in our DFT code, on r²SCAN's orbitals, with a screening cutoff of 200 eV and at the same k-point and structures. The program warns of so coarse a mesh, but in one InGaZnO₄ cell a 2×2×2 one moved a level and two barriers by under 0.01 eV (about 1% of a barrier).", "barrier_eV": 0.64}], "zero-point_change_eV": 0.02, "rates": {"100 °C": {"prefactor_THz": 1.4, "log10_of_the_rate_per_second": {"r²SCAN": 3.8, "HSE06": 3.7, "DD-PBE0": 3.8, "HISS": 4.5, "HSE06, relaxed": 3.5}, "range_in_decades": 1.0}, "250 °C": {"prefactor_THz": 1.6, "log10_of_the_rate_per_second": {"r²SCAN": 6.3, "HSE06": 6.2, "DD-PBE0": 6.3, "HISS": 6.8, "HSE06, relaxed": 6.0}, "range_in_decades": 0.7}, "400 °C": {"prefactor_THz": 1.6, "log10_of_the_rate_per_second": {"r²SCAN": 7.6, "HSE06": 7.5, "DD-PBE0": 7.6, "HISS": 8.0, "HSE06, relaxed": 7.4}, "range_in_decades": 0.6}}}, {"hop": "the vacancy moves", "saddles_on_the_way": 1, "film's_change": {"furthest_move": "O by 2.15 Å", "move_over_0.5_Å": "10 O, 1 In and 1 Ga", "bonds_broken": "5 In–O and 4 Ga–O", "bonds_made": "2 In–O and 2 Ga–O"}, "saddle": {"its_unstable_mode_moves_most": "O", "moving_O's_metals": "Ga at 1.79 Å (4 O), In at 2.08 Å (6 O)", "atoms_within_3.5_Å_of_the_moving_O_xyz": "O 0.00 0.00 0.00; Ga 0.52 -1.71 0.10; In -0.55 1.93 0.58; Ga -0.18 -0.47 2.66; O 1.10 -1.59 1.91; O 0.92 2.54 -0.86; O -1.37 1.07 2.42; O -0.98 -2.81 -0.31; O -2.50 1.69 -0.34; O -0.32 -1.36 -2.76; In 2.45 1.15 -1.82; O 1.81 -2.88 -0.39; O 1.11 2.76 1.69; Ga -1.10 0.32 -3.26", "imaginary_wavenumber_cm⁻¹": 155}, "end": {"metals_about_the_emptied_site": "InGa2"}, "end_over_the_start_eV": {"r²SCAN": 0.73, "HSE06": 0.83, "DD-PBE0": 0.86, "HISS": 1.06, "HSE06, relaxed": 0.83}, "barrier_eV": {"r²SCAN": 1.19, "HSE06": 1.29, "DD-PBE0": 1.32, "HISS": 1.51, "HSE06, relaxed": 1.3}, "barrier's_range_across_methods": {"eV": 0.31, "percent_of_their_mean": 24}, "zero-point_change_eV": -0.04, "rates": {"100 °C": {"prefactor_THz": 94.0, "log10_of_the_rate_per_second": {"r²SCAN": -2.1, "HSE06": -3.4, "DD-PBE0": -3.9, "HISS": -6.4, "HSE06, relaxed": -3.6}, "range_in_decades": 4.2}, "250 °C": {"prefactor_THz": 80.0, "log10_of_the_rate_per_second": {"r²SCAN": 2.4, "HSE06": 1.5, "DD-PBE0": 1.2, "HISS": -0.6, "HSE06, relaxed": 1.3}, "range_in_decades": 3.0}, "400 °C": {"prefactor_THz": 74.0, "log10_of_the_rate_per_second": {"r²SCAN": 4.9, "HSE06": 4.2, "DD-PBE0": 4.0, "HISS": 2.6, "HSE06, relaxed": 4.1}, "range_in_decades": 2.3}}}, {"hop": "the vacancy moves", "saddles_on_the_way": 1, "film's_change": {"furthest_move": "O by 2.25 Å", "move_over_0.5_Å": "10 O, 3 In and 1 Ga", "bonds_broken": "5 In–O and 3 Ga–O", "bonds_made": "4 In–O and 4 Ga–O"}, "saddle": {"its_unstable_mode_moves_most": "O", "moving_O's_metals": "Ga at 1.92 Å (5 O), In at 2.06 Å (5 O), Ga at 2.23 Å (5 O), In at 2.55 Å (5 O)", "atoms_within_3.5_Å_of_the_moving_O_xyz": "O 0.00 0.00 0.00; Ga 0.81 -0.75 1.58; In 0.21 1.98 -0.55; Ga 1.19 -1.44 -1.22; O -0.92 -1.43 1.84; In -2.38 -0.35 0.82; O 2.19 -1.41 0.47; O -1.81 1.59 -1.30; O 1.23 -0.16 -2.59; O 1.58 0.69 2.50; O -0.26 -2.72 -1.46; O 1.80 2.82 0.66; O -3.17 -0.92 -1.04", "imaginary_wavenumber_cm⁻¹": 86}, "end": {"metals_about_the_emptied_site": "In3"}, "end_over_the_start_eV": {"r²SCAN": 1.5, "HSE06": 1.51, "DD-PBE0": 1.52, "HISS": 1.64, "HSE06, relaxed": 1.51}, "barrier_eV": {"r²SCAN": 1.67, "HSE06": 1.59, "DD-PBE0": 1.58, "HISS": 1.58, "HSE06, relaxed": 1.62}, "barrier's_range_across_methods": {"eV": 0.08, "percent_of_their_mean": 5}, "zero-point_change_eV": 0.01, "rates": {"100 °C": {"prefactor_THz": 33.0, "log10_of_the_rate_per_second": {"r²SCAN": -9.0, "HSE06": -7.9, "DD-PBE0": -7.9, "HISS": -7.9, "HSE06, relaxed": -8.3}, "range_in_decades": 1.1}, "250 °C": {"prefactor_THz": 38.0, "log10_of_the_rate_per_second": {"r²SCAN": -2.5, "HSE06": -1.7, "DD-PBE0": -1.7, "HISS": -1.7, "HSE06, relaxed": -2.0}, "range_in_decades": 0.8}, "400 °C": {"prefactor_THz": 40.0, "log10_of_the_rate_per_second": {"r²SCAN": 1.1, "HSE06": 1.7, "DD-PBE0": 1.8, "HISS": 1.7, "HSE06, relaxed": 1.5}, "range_in_decades": 0.6}}, "notes": ["In HISS there is little or no barrier back, so the end wouldn't last."]}]}, {"charge": "0", "start": {"vacant_O_site_in_the_perfect_film": {"its_metals_(and_how_many_O_each_has)": "Ga at 1.87 Å (4 O), Ga at 1.88 Å (4 O), Ga at 1.93 Å (4 O)", "Bader_charge_e": -1.32, "electron's_potential_energy_over_the_mean_at_O_eV": -0.68}, "trapped_electrons": {"of_the_highest_filled_level": "Ga with 3 O has 24% (and gains 0.69 e), Ga with 3 O has 18% (and gains 0.48 e)", "closest_of_those_metals": "Ga–Ga at 2.45 Å, against 3.13 in the perfect film"}}, "search": "14 relaxations at neighbouring places, 12 NEBs and 15 saddles", "ionising": "It can give electrons to the conduction band. In r²SCAN the lowest such way found has its top 0.68 eV over the start. That is only an upper bound, and has no rate, since the band lies well over its true edge at this k-point.", "hops": "None with a converged saddle and its electrons trapped all the way was found within about 3.5 eV, which doesn't show that there is none."}], "note_on_the_runs": "A run of rough relaxations has up to four, with the time of all and the steps of the longest.", "run_times": ["rough r²SCAN relaxations of a search, in our DFT code, 12 runs (179 atoms): 110 to 826 s each on 8 vCPUs (AMD EPYC, Intel Xeon).", "rough r²SCAN bands, with their saddles and descents, in our DFT code, 86 runs (179 atoms): 134 to 2,141 s each on 8 vCPUs (AMD EPYC, Intel Xeon).", "rough r²SCAN relaxations of a search, in our DFT code, 3 runs (179 atoms): 620 to 829 s each on 4 vCPUs (AMD EPYC).", "r²SCAN saddle search and single point, in our DFT code, 4 runs (179 atoms): 313 to 764 s each on 8 vCPUs (AMD EPYC, Intel Xeon).", "single points in HSE06, DD-PBE0, HISS, with the search for lower states, in our DFT code, 6 runs (179 atoms): 41 to 63 s each on one H100.", "HSE06 saddle search and single point, in our DFT code, 3 runs (179 atoms): 32 to 35 s each on one H100.", "r²SCAN relaxation and single point, in our DFT code, 3 runs (179 atoms): 210 to 475 s each on 8 vCPUs (AMD EPYC, Intel Xeon).", "HSE06 relaxation and single point, in our DFT code, 3 runs (179 atoms): 23 to 29 s each on one H100.", "the whole cell's rough r²SCAN force constants, by finite differences, in our DFT code, 4 runs (179 atoms): 204 to 238 s each on one H100.", "single point with r²SCAN, then the RPA, in our DFT code, 2 runs (179 atoms): 319 to 321 s each on one H100."]}